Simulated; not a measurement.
{"reaction": "Ga(CH3)F2 + Al(CH3)3 → Ga(CH3)2F + Al(CH3)2F", "what": "Exchange of ligands in the gas: F on Ga changes places with CH3 on the Al of Al(CH3)3.", "about": "One reaction of two uncharged molecules in the gas. The first is a precursor for atomic layer or chemical vapour deposition, a fragment of one or the product of its earlier exchanges, and the other a co-reactant, etchant, by-product or radical that it may meet. Such reactions run where doses overlap, and are only analogues of those on a surface. The reaction was listed by rule, so the same pair may react faster in another way, and its molecules may never have been made. Each is taken as a monomer, though some, such as BH3 and many of Al's, dimerise. Formulas show which atoms are joined, and no multiple bonds.", "method": {"program": "PySCF 2.15.1, in Gaussian basis sets with density fitting. Elements beyond Kr have scalar-relativistic core potentials, and lighter ones no relativity.", "search": "The learned potential OrbMol-v2 searched each molecule's shapes, conformers and spins. It sought the path from random guesses with the bonds half made, and by drawing the free molecules together, and followed each saddle down on both sides. Isomers of one complex are taken to interconvert freely.", "structures": "The lowest few forms of each molecule and the lowest path's saddles were relaxed in ωB97X-D3(BJ), in def2-TZVP with def2-SVP on C and H. So were that path's intermediates, and the reactants' complex and the deepest one where the potential binds them by over 34 kJ/mol, in one whole spin. That functional also gave the harmonic vibrations (by finite differences), the dipoles, the Mayer bond orders and the Hirshfeld charges, whose free atoms are spherical, spin-restricted Hartree–Fock ones.", "energies": "Single points on those structures in def2-TZVPD, with no counterpoise correction. ωB97M-V is the main method, and each molecule has the spin that is lowest in it. Open shells are unrestricted, and so is a singlet saddle, pair's complex or molecule with a partly filled d shell, where ωB97X-D3(BJ) finds that lower. Those states were tested for stability only in that functional, from which the others start. The d⁰ molecules of Cr, Ru and Os were tested too, unless a doubt says otherwise, but are taken as open shells only where all four functionals prefer that by 8 kJ/mol or more, since exact exchange favours it. Other singlet molecules are restricted and untested. r²SCAN has no exact exchange, and usually puts barriers too low. Spin–orbit coupling is left out, but for the levels of free O, OH and halogen atoms, which are from separate first-order PBE0 runs in our DFT code.", "CCSD(T)": "On restricted Hartree–Fock orbitals with a frozen core, in def2-TZVPP, plus MP2's change on going to def2-QZVPP. It isn't extrapolated to a complete basis. Transition metals' outer s and p shells, and the d shells of Ga to Br and In to I, are correlated in these valence bases with no counterpoise correction, which overbinds their saddles and complexes (by up to 26 kJ/mol, or 39%, in a few tests in MP2).", "thermal_terms": "Ideal gases at 1 bar, of rigid rotors with unscaled harmonic vibrations, each in one conformer. The entropy of modes under about 100 cm⁻¹ is damped by Grimme's formula. All the methods share these terms.", "rates": "Transition-state theory from the free reactants over each saddle, with Eckart's tunnelling. That is in series with their meeting, as hard spheres 5 Å across, and with the products' parting, by detailed balance with such a meeting (or for a single product, with its falling apart at kT/h). They're forward rates, in the limit of high pressure, with any complex in a steady state. An error of 10 kJ/mol changes one eightfold at 300 °C. The shared entropies' error can be tenfold too, and isn't in the spread."}, "known_errors": ["Against measurements on small molecules, ωB97M-V missed three of our five marks. Its reaction enthalpies are off by 7 kJ/mol on average (8%) in 27 cases with no transition metal, which passed, and by 20 (24%) in 14 with one, which missed. Its 16 rates of abstraction are off threefold on average, which passed. Its 12 other rates are off twentyfold, and their changes between like cases by 106%, which missed. The worst are its only two of transition metals: Ti(NMe2)4 with NH3 is ten million times too slow, for no known reason, and Fe(CO)4 with H2, which changes spin, 20,000 times too fast. Its 20 activation energies are off by 7 kJ/mol (42%), which missed. In that order CCSD(T), which lacks that Ti case, is off by 6%, 16%, elevenfold, eightfold and 21%. Four more cases have no calculated rate. Nearly all the rates are of silanes and germanes, and none is of Mo, W, Ru, Rh or Ir, nor of an exchange between centres, a silylation, an addition to an oxo or a transfer of O.", "In 47 random cases with a rate, most of them small, a separate search from other random starts gave one over ten times higher in 1 (2%), by 300,000 times, and over ten times lower in 2.", "DFT refines only the potential's lowest saddle for a stage, unless that fails. "], "molecules": {"Ga(CH3)F2": {"spin": "singlet", "reacting_bonds": ["Ga–F 1.75 Å, order 0.99"], "charges_e": ["Ga +0.69"], "dipole_D": 3.56, "symmetry_number": 2}, "Al(CH3)3": {"spin": "singlet", "reacting_bonds": ["Al–C 1.96 Å, order 1.05"], "dipole_D": 0.01, "symmetry_number": 6}, "Ga(CH3)2F": {"spin": "singlet", "reacting_bonds": ["Ga–C 1.95 Å, order 1.07"], "charges_e": ["Ga +0.59"], "dipole_D": 2.86, "symmetry_number": 2}, "Al(CH3)2F": {"spin": "singlet", "reacting_bonds": ["Al–F 1.67 Å, order 1.06"], "charges_e": ["Al +0.65"], "dipole_D": 1.97, "symmetry_number": 2}}, "reaction_enthalpy_at_298_K_kJ_mol": {"ωB97M-V": -99.3, "PW6B95-D3(BJ)": -98.6, "PBE0-D3(BJ)": -96.7, "r²SCAN-D4": -97.7, "CCSD(T)": -104.4, "range": "7.7 kJ/mol, 8% of their mean size", "signs": "agree"}, "of_which_zero_point_kJ_mol": 2.1, "reaction_entropy_at_298_K_J_mol_K": 11.7, "ωB97M-V_reaction_free_energy_at_1_bar_kJ_mol": {"100 °C": -103.7, "200 °C": -104.8, "300 °C": -105.8, "400 °C": -106.9}, "paths": [{"whole_spin": "singlet", "tries": 64, "path": "The lowest found. A lower one may exist.", "stages": [{"no_barrier": "On the potential the free reactants can fall together into the products' complex with no barrier. ωB97X-D3(BJ) single points at 21 places on that approach, from +2 to -297 kJ/mol over those molecules in their lowest spins, show none over 4 kJ/mol, though one between two of them wouldn't show, and that functional and basis tend to bind more than ωB97M-V does."}], "lowest_complexes_found": [{"what": "the products' complex", "enthalpy_over_the_free_reactants_at_298_K_kJ_mol": {"ωB97M-V": -280.8, "PW6B95-D3(BJ)": -277.7, "PBE0-D3(BJ)": -272.4, "r²SCAN-D4": -284.0, "range": "11.6 kJ/mol, 4% of their mean size", "signs": "agree"}, "entropy_at_298_K_J_mol_K": -184.8, "parting": ["Ga–F 1.99 Å, order 0.41", "Al–C 4.01 Å, order 0.00"], "forming": ["Ga–C 1.94 Å, order 1.12", "Al–F 1.81 Å, order 0.62"], "other_bonds_between_the_two": ["F–Al 1.81 Å, order 0.62"], "charge_on_the_first_reactants_atoms_e": 0.01}, {"what": "the reactants' complex", "enthalpy_over_the_free_reactants_at_298_K_kJ_mol": {"ωB97M-V": -48.9, "PW6B95-D3(BJ)": -49.2, "PBE0-D3(BJ)": -55.4, "r²SCAN-D4": -61.9, "range": "13.0 kJ/mol, 24% of their mean size", "signs": "agree"}, "entropy_at_298_K_J_mol_K": -187.5, "parting": ["Ga–F 1.77 Å, order 0.97", "Al–C 2.20 Å, order 0.54"], "forming": ["Ga–C 2.08 Å, order 0.62", "Al–F 3.65 Å, order 0.00"], "other_bonds_between_the_two": ["Ga–Al 2.51 Å, order 0.25", "C–Al 2.19 Å, order 0.55"], "charge_on_the_first_reactants_atoms_e": -0.12}]}], "rates": {"no_saddle": "The methods enter only by the reaction's free energy, so their agreement says nothing of the rate's error.", "°C": [100, 200, 300, 400], "log10_rate_constant_cm3_per_molecule_and_s": {"hard spheres": [-9.5, -9.4, -9.4, -9.4]}, "ωB97M-V_log10_chance_per_collision": [0.0, 0.0, 0.0, 0.0], "ωB97M-V_limited_at_300_°C_by": "the reactants' meeting, so this is only a ceiling, and the need to line up can make the real rate far lower"}, "doubts": ["Some of these results are doubtful; see the notes after them."], "notes_on_the_results": {"doubts": ["At 100 °C and 1 bar a complex's free energy in ωB97M-V is 108 kJ/mol under both the free reactants' and the products'. So once collisions have cooled it the pair can be held there, and the products may come far more slowly than this rate, which counts only free reactants."]}, "run_times": ["search over shapes, conformers and spins, with the learned potential OrbMol-v2, 4 runs (7 to 13 atoms): 18 to 26 s each on 4 vCPUs (AMD EPYC, Intel Xeon).", "ωB97X-D3(BJ) relaxations and vibrations, and single points in four functionals, in PySCF, 4 runs (7 to 13 atoms): 127 to 320 s each on 4 vCPUs (AMD EPYC, Intel Xeon).", "search for a reaction's path, with the learned potential OrbMol-v2 (20 atoms): 680 s on 16 vCPUs (AMD EPYC).", "ωB97X-D3(BJ) single points along a path, in PySCF (20 atoms): 386 s on 8 vCPUs (Intel Xeon).", "ωB97X-D3(BJ) relaxation of a complex, its vibrations, and single points in four functionals, in PySCF, 2 runs (20 atoms): 1,532 to 1,871 s each on 8 vCPUs (AMD EPYC).", "CCSD(T) in a triple-zeta basis, and MP2 in that and a quadruple-zeta one, in PySCF, 4 runs (7 to 13 atoms): 100 to 398 s each on 8 vCPUs (AMD EPYC)."]}